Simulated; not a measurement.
{"series": "Adsorption of the compounds MCl5 on α-cristobalite SiO₂(101) with 4.9 Si–CH₃ per nm²", "what_changes": "the central atom M", "about": "These values are gathered from the members' own records, and the series may have further members that aren't given here. A pair of members is compared in the methods that have both. The methods disagree on it if two put it in opposite orders, each by more than any stated margin, and it's otherwise too close to tell if one is within that margin. Signs are counted likewise. A percentage is null where the mean size is within the margin. Agreement between methods doesn't show that they're right.", "quantities": [{"quantity": "adsorption energy, in eV", "methods_and_checks": ["Plane-wave PAW DFT, with one adsorbate in a periodic slab's cell. A learned potential proposed the poses, r²SCAN+rVV10 relaxed the best, and the other functionals took its lowest structure, which they relaxed again on metals and left as it was elsewhere, so another form may be lower in them. Each value is for the lowest structure found in which the adsorbate stays whole, counted from the clean slab and the free adsorbate, and is negative for binding. A member that reacted in every start, or in effect in its lowest structure, is missing. Reactions weren't searched for and no barrier was calculated, so a member with no remark on a lower product may be only metastable too. Members can also differ in their cell, as each one's coverage shows, and unlike surfaces in their slab's thickness and in how fully they're ended."], "members": [{"member": "MoCl5", "note": "0.6 per nm²; no bond to the surface; the search also met a lower product of a reaction, at -0.43 eV in r²SCAN+rVV10; its class is unchecked against measurements", "r²SCAN+rVV10": -0.38, "rev-vdW-DF2": -0.34, "RPBE-D3": -0.45, "HSE06-D3": -0.53, "ωB97M-V": -0.44}, {"member": "TaCl5", "note": "0.6 per nm²; Ta partly bonded to the surface's H at 2.61 Å; its class is unchecked against measurements", "r²SCAN+rVV10": -0.36, "rev-vdW-DF2": -0.29, "RPBE-D3": -0.39, "HSE06-D3": -0.49, "ωB97M-V": -0.41}, {"member": "WCl5", "note": "0.6 per nm²; no bond to the surface; the search also met a lower product of a reaction, at -0.45 eV in r²SCAN+rVV10; its class is unchecked against measurements", "r²SCAN+rVV10": -0.38, "rev-vdW-DF2": -0.32, "RPBE-D3": -0.44, "HSE06-D3": -0.53, "ωB97M-V": -0.46}], "agreement": {"margin": 0.05, "all methods": {"on_each_member's_sign": {"agree": 3, "disagree": 0}, "on_each_pair's_order": {"agree": 0, "disagree": 0, "too_close_to_tell": 3}}, "rev-vdW-DF2 against r²SCAN+rVV10": {"on_each_member's_sign": {"agree": 3, "disagree": 0}, "on_each_pair's_order": {"agree": 0, "disagree": 0, "too_close_to_tell": 3}, "mean_difference": 0.0567, "mean_absolute_difference_as_percent_of_the_mean_size": 15.2, "mean_absolute_difference_in_changes_between_members_as_percent_of_their_mean_size": null}, "RPBE-D3 against r²SCAN+rVV10": {"on_each_member's_sign": {"agree": 3, "disagree": 0}, "on_each_pair's_order": {"agree": 0, "disagree": 0, "too_close_to_tell": 3}, "mean_difference": -0.0533, "mean_absolute_difference_as_percent_of_the_mean_size": 14.3, "mean_absolute_difference_in_changes_between_members_as_percent_of_their_mean_size": null}, "HSE06-D3 against r²SCAN+rVV10": {"on_each_member's_sign": {"agree": 3, "disagree": 0}, "on_each_pair's_order": {"agree": 0, "disagree": 0, "too_close_to_tell": 3}, "mean_difference": -0.143, "mean_absolute_difference_as_percent_of_the_mean_size": 38.4, "mean_absolute_difference_in_changes_between_members_as_percent_of_their_mean_size": null}, "ωB97M-V against r²SCAN+rVV10": {"on_each_member's_sign": {"agree": 3, "disagree": 0}, "on_each_pair's_order": {"agree": 0, "disagree": 0, "too_close_to_tell": 3}, "mean_difference": -0.0633, "mean_absolute_difference_as_percent_of_the_mean_size": 17.0, "mean_absolute_difference_in_changes_between_members_as_percent_of_their_mean_size": null}}}]}